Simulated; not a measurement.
{"formula": "Ta2P5", "space_group": "Pnma", "property": "plasma frequency and Fermi velocity", "method": {"name": "r²SCAN", "program": "The DFT code and BoltzTraP2 26.3.1", "known_error": "In our tests on 28 metals, its plasma frequencies missed the measured ones by 13% in the median and were mostly too high, most of all in the magnets Fe and FeSn, at 1.7 and 2.6 times the measured."}, "notes": ["BoltzTraP2 interpolated the bands from 230 irreducible k-points. The sums over the Fermi surface are at 300 K, without spin–orbit coupling. The plasma frequency is Drude's, unscreened. All electrons are taken to have one mean free path λ, which isn't calculated. Correlations that make electrons heavier are left out."], "structure": {"cell": {"a": 16.604, "b": 3.401, "c": 7.89}, "sites": [["Ta", "4c", 0.0947, 0.25, 0.1629], ["Ta", "4c", 0.2727, 0.25, 0.1711], ["P", "4c", 0.0224, 0.25, 0.8763], ["P", "4c", 0.04, 0.25, 0.4607], ["P", "4c", 0.1164, 0.25, 0.681], ["P", "4c", 0.315, 0.25, 0.4944], ["P", "4c", 0.3156, 0.25, 0.8456]], "relaxed_in": "r²SCAN", "starting_structure": "a guess, made by putting other elements into another crystal's structure, and relaxing or resizing it with learned potentials"}, "values": {"plasma_frequency_eV": 2.48, "rms_fermi_velocity_1e5_m_per_s": 2.83, "resistivity_times_mean_free_path_1e-16_ohm_m2": 25.5, "lowest_plasma_frequency_eV": 2.21, "highest_plasma_frequency_eV": 2.62, "resistivity_times_mean_free_path_along_best_axis_1e-16_ohm_m2": 22.1, "resistivity_times_mean_free_path_along_worst_axis_1e-16_ohm_m2": 30.0}, "ground_state": {"method": "r²SCAN", "program": "dft", "energy_above_hull_meV_per_atom": 45, "magnetic_order": "none"}, "notes_on_the_results": {"notes": ["The plasma frequency is 2.62 eV along b, 2.58 along a and 2.21 along c, with a root mean square of 2.48. On their own k-mesh, these sums have 0.47 states per eV and atom at the Fermi level.", "The resistivity times λ is 22.1 × 10⁻¹⁶ Ω m² along b, 25.5 along a and 30.0 along c, with a harmonic mean of 25.5."]}, "run_times": {"this_property": ["r²SCAN single point with band energies, 5 runs (28 atoms, 108 k-points): from 27 s (bands at 45 k-points) to 2.0 min (bands at 320 k-points) on 16 vCPUs (Intel Xeon), summing to 5.2 min.", "BoltzTraP2, band interpolation and Boltzmann transport, 3 runs (28 atoms, 8 bands): from 2 s (45 irreducible k-points) to 3 s (230 irreducible k-points) on 4 vCPUs (AMD EPYC), summing to 7 s.", "Together these used 84 vCPU-minutes."]}}